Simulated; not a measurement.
{"series": "The ideal strength of hcp crystals in biaxial tension in (0 0 0 1)", "what_changes": "the crystal", "about": "These values are gathered from the members' own records, and the series may have further members that aren't given here. A pair of members is compared in the methods that have both. The methods disagree on it if two put it in opposite orders, each by more than any stated margin, and it's otherwise too close to tell if one is within that margin. Signs are counted likewise. A percentage is null where the mean size is within the margin. Agreement between methods doesn't show that they're right.", "quantities": [{"quantity": "the peak stress, in GPa", "methods_and_checks": ["The ideal strength is the first peak of the true stress against the engineering strain, along a path that keeps the cell's periodicity and the symmetry that the load leaves. It is an upper bound for a crystal with no defects, and real ones usually fail far below it. Each functional followed its own path in VASP 6.6.1 (a patched build). Values of this sort haven't been checked against measurements."], "members": [{"member": "hcp Co", "note": "r²SCAN wrongly puts hcp Co 33 meV an atom above fcc, and in it the basal planes gain about 4 meV an atom by pairing up, even with no load. Where the load's symmetry allows, its path falls into that form, so an early peak of its own is probably the functional's fault.", "PBEsol": 28.1, "r2SCAN": 21.9, "RPBE": 21.8}, {"member": "hcp Ru", "r2SCAN": 36.2, "PBEsol": 38.4, "RPBE": 32.3}], "agreement": {"margin": 0.2, "all methods": {"on_each_member's_sign": {"agree": 2, "disagree": 0}, "on_each_pair's_order": {"agree": 1, "disagree": 0}}, "r2SCAN against PBEsol": {"on_each_member's_sign": {"agree": 2, "disagree": 0}, "on_each_pair's_order": {"agree": 1, "disagree": 0}, "mean_difference": -4.2, "mean_absolute_difference_as_percent_of_the_mean_size": 12.6, "mean_absolute_difference_in_changes_between_members_as_percent_of_their_mean_size": 38.8}, "RPBE against PBEsol": {"on_each_member's_sign": {"agree": 2, "disagree": 0}, "on_each_pair's_order": {"agree": 1, "disagree": 0}, "mean_difference": -6.2, "mean_absolute_difference_as_percent_of_the_mean_size": 18.6, "mean_absolute_difference_in_changes_between_members_as_percent_of_their_mean_size": 1.9}}}, {"quantity": "the strain at the peak, in per cent", "methods_and_checks": ["The ideal strength is the first peak of the true stress against the engineering strain, along a path that keeps the cell's periodicity and the symmetry that the load leaves. It is an upper bound for a crystal with no defects, and real ones usually fail far below it. Each functional followed its own path in VASP 6.6.1 (a patched build). Values of this sort haven't been checked against measurements."], "members": [{"member": "hcp Co", "note": "r²SCAN wrongly puts hcp Co 33 meV an atom above fcc, and in it the basal planes gain about 4 meV an atom by pairing up, even with no load. Where the load's symmetry allows, its path falls into that form, so an early peak of its own is probably the functional's fault.", "PBEsol": 12.0, "r2SCAN": 11.1, "RPBE": 12.0}, {"member": "hcp Ru", "r2SCAN": 12.0, "PBEsol": 13.0, "RPBE": 12.0}], "agreement": {"margin": 2.0, "all methods": {"on_each_member's_sign": {"agree": 2, "disagree": 0}, "on_each_pair's_order": {"agree": 0, "disagree": 0, "too_close_to_tell": 1}}, "r2SCAN against PBEsol": {"on_each_member's_sign": {"agree": 2, "disagree": 0}, "on_each_pair's_order": {"agree": 0, "disagree": 0, "too_close_to_tell": 1}, "mean_difference": -0.95, "mean_absolute_difference_as_percent_of_the_mean_size": 7.6, "mean_absolute_difference_in_changes_between_members_as_percent_of_their_mean_size": null}, "RPBE against PBEsol": {"on_each_member's_sign": {"agree": 2, "disagree": 0}, "on_each_pair's_order": {"agree": 0, "disagree": 0, "too_close_to_tell": 1}, "mean_difference": -0.5, "mean_absolute_difference_as_percent_of_the_mean_size": 4.0, "mean_absolute_difference_in_changes_between_members_as_percent_of_their_mean_size": null}}}]}